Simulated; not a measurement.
{"formula": "Sr5Ga2F16", "space_group": "Ccce", "property": "effective masses", "method": {"name": "r²SCAN without spin–orbit coupling or phonons, as the bare bands' conductivity masses, averaged over each edge's carriers at 300 K", "program": "The DFT code and BoltzTraP2 26.3.1", "known_error": "We have no test on bands as narrow as its holes', whose masses depend strongly on the functional, and whose real carriers often hop as small polarons, while in our tests the electrons' masses of 12 semiconductors were 8% off HSE06's."}, "notes": ["A carrier's mass is the harmonic mean over directions.", "The distance to the next band is the least at one k-point, among the states within 0.1 eV of the edge.", "A density-of-states mass gives the effective density of states at 300 K, and can lie under the conductivity mass where a band isn't parabolic.", "The remaining notes are on the crystal's structure and ground state.", "The gap of a halide in r²SCAN is typically 25 to 35% too narrow, by our tests."], "structure": {"origin_choice": 2, "cell": {"a": 7.525, "b": 12.625, "c": 14.233}, "sites": [["Sr", "4a", 0, 0.25, 0.25], ["Sr", "8g", 0, 0.25, 0.5335], ["Sr", "8h", 0.25, 0, 0.118], ["Ga", "8h", 0.25, 0, 0.3678], ["F", "16i", 0.0428, 0.0871, 0.8694], ["F", "16i", 0.1405, 0.0816, 0.4625], ["F", "16i", 0.167, 0.0872, 0.2715], ["F", "16i", 0.1894, 0.198, 0.1011]], "relaxed_in": "r²SCAN", "starting_structure": "a guess, made by putting other elements into another crystal's structure, and relaxing or resizing it with learned potentials"}, "values": {"electron_mass_mₑ": 0.57, "electron_masses_by_direction_mₑ": {"along a": 0.56, "along b": 0.57, "along c": 0.58}, "electron_density_of_states_mass_mₑ": 0.57, "effective_density_of_conduction_states_at_300_K_per_cm3": 1.1e+19, "conduction_bottom_at": "Γ", "distance_to_the_next_conduction_band_eV": 0.51, "hole_mass_mₑ": 24, "hole_masses_by_direction_mₑ": {"along b": 15, "along a": 27, "along c": 48}, "hole_density_of_states_mass_mₑ": 13, "effective_density_of_valence_states_at_300_K_per_cm3": 1.2e+21, "valence_top_at": "Γ", "distance_to_the_next_valence_band_eV": 0.0}, "ground_state": {"method": "r²SCAN", "program": "dft", "energy_above_hull_meV_per_atom": 4, "magnetic_order": "none"}, "run_times": {"this_property": ["r²SCAN single point with band energies, 6 runs (46 atoms, 18 k-points): from 27 s (bands at 26 k-points) to 2.1 min (bands at 320 k-points) on 16 vCPUs (AMD EPYC), summing to 6.9 min.", "BoltzTraP2, band interpolation and Boltzmann transport (46 atoms, 29 bands, 284 irreducible k-points): 21 s on 4 vCPUs (AMD EPYC).", "Together these used 1.9 vCPU-hours."]}}